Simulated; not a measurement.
{"formula": "Zr2V2Ru", "space_group": "I4/mmm", "property": "magnetic ground state among collinear orders", "method": {"name": "r²SCAN", "program": "dft", "known_error": "On metals of V to Ni other than oxides and halides in our tests, it told rightly whether a magnet has a net moment or is an antiferromagnet in 82 of 96, made strong magnets' net moments 14% too large on average, and gave moments to 13 of 22 that have no magnetic order. Its competing phases and elements may have used any of our builds. Put on one zero, their energies agreed within 0.13 meV per atom in nine of ten, but about one magnetic run in fifty ended in another state."}, "notes": ["The moments are spins alone, and a site's is that within a sphere whose radius is about 0.4 of its atom's shortest bond.", "Plain r²SCAN's moments in the antiferromagnetic metals that we tested were about right where the measured ones are large, but 1 to 2 μB too high where those are about 2 μB or less. Plain r²SCAN also gives moments, small or large, to many metals that have no magnetic order.", "r²SCAN's large moments on V made several metals' volumes over 5% too large in our tests."], "caution": "Some of these results are doubtful; see the notes after them.", "structure": {"cell": {"a": 3.253, "c": 16.305}, "sites": [["Zr", "4e", 0, 0, 0.4003], ["V", "4e", 0, 0, 0.2099], ["Ru", "2a", 0, 0, 0]], "relaxed_in": "r²SCAN", "starting_structure": "a guess, made by putting other elements into a known structure and scaling its cell"}, "values": {"magnetic_order": "antiferromagnetic", "kind_of_order_is_decided_in_this_method": true, "net_moment_μB_per_formula_unit": 0.0, "site_moments_μB": {"Zr": [0.04, -0.04], "V": [1.56, -1.56]}, "list_of_orders": [{"order": "the ground state's order (spins opposed in 3/4 of the V–V pairs at 2.65 Å, half at 3.25 Å and all at 6.84 Å)", "energy_meV_per_magnetic_atom": -97}, {"order": "spins opposed in half of the V–V pairs at 2.65 Å, all at 3.25 Å and all at 6.84 Å", "energy_meV_per_magnetic_atom": -92}, {"order": "spins opposed in half of the V–V pairs at 2.65 Å, all at 3.25 Å and none at 6.84 Å", "energy_meV_per_magnetic_atom": -89}, {"order": "spins opposed in all of the V–V pairs at 2.65 Å, none at 3.25 Å and all at 6.84 Å", "energy_meV_per_magnetic_atom": -60}, {"order": "parallel spins (0.9 μB on V)", "energy_meV_per_magnetic_atom": 0}]}, "ground_state": {"method": "r²SCAN", "program": "dft", "energy_above_hull_meV_per_atom": 66}, "notes_on_the_results": {"notes": ["By their coarse meshes of k-points, the list's energies can be several meV off.", "Spins are opposed in 3/4 of the V–V pairs at 2.65 Å and in half at 3.25 Å.", "This is the lowest state found from 18 collinear starts. The list's distances and energies, per V, are from rougher runs with fewer k-points, on one structure close to the final one. With the two compared states relaxed and with the full k-points, this state lies 80 meV per V below parallel spins. The list leaves out further states, from −36 up.", "By our own fit to the orders' energies, the couplings compete. So a non-collinear order, which this search leaves out, may be lower.", "In its magnetic order, a distortion strains the crystal by up to 0.4% and shifts atoms by up to 0.03 Å, which is averaged out in the structure that is given."]}}